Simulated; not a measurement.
{"material": "F-43m SiC(110) on C2/m Ga₂O₃(100)", "family": "junctions of semiconductors and insulators", "design": {"substrate": "Ga2O3", "film": "SiC", "fit": 1}, "method": "One abrupt interface between two stoichiometric slabs in vacuum, at 0 K, with the film strained to the substrate. Indices are on the axes of each space group's standard setting. Each crystal was relaxed beforehand in r²SCAN+rVV10 in VASP. The learned potential PET-MAD ranked its faces and endings, and with D3 chose the arrangement, and but for magnetic metals and some other magnets set the film's thinning and inner displacements and each slab's far face, which DFT holds as they are. r²SCAN+rVV10 in our DFT code (PAW, 480 eV, dipole correction) relaxed up to 6 Å on each side of the interface, and the same atoms of each slab alone, for up to three pairs of endings. The values are those of the pair with the highest work of separation less the cost of its two cuts, which is the potential's less what the bare slabs gain in DFT. Band edges are those of the unstrained bulk crystals in HSE06, plus any spin–orbit shift from r²SCAN in VASP, lined up by the atoms' potentials in each slab's middle, and followed to the interface along any field there.", "check_against_measurements": {"summary": "The valence offsets were compared with published measurements on 103 pairs, whatever face was measured, and the conduction offsets on 40, many of them derived from measured gaps. They were 0.91 and 0.93 eV off (root mean square). Half of the valence offsets were within 0.38 eV, but 19 missed by over 1 eV, and the worst by 3.9 eV. Sorted afterwards, those with a face that is said to be made neutral by a partly filled plane, or with a warning of a field, did no better than predicting no change, and those with a gap of over 6 eV were about 1.2 eV off. The work and the dipole are unchecked. About a fifth of the library was added after this comparison: most of its magnets, ordered alloys and semimetals, every crystal of over 24 atoms, and those with Pr, Nd or a noble gas.", "properties": {"valence offset": {"bar": "missed, with a mean error in a change of 0.92 eV, against a bar of 0.35 and 1.76 for predicting no change", "least_change_taken_as_resolved": "0.95 eV"}, "conduction offset": {"bar": "missed, with a mean error in a change of 0.70 eV, against a bar of 0.35 and 1.42 for predicting no change", "least_change_taken_as_resolved": "0.95 eV"}}}, "known_limit": "Our DFT code often warns that a k-mesh, which is shifted off Γ, lacks the crystal's symmetry. For 107 bulk crystals with that warning, the HSE06 gaps were within 0.1 eV of VASP's. Its effect on the slabs is untested.", "warnings": ["Nothing tests how far the two crystals would react in time, or whether this interface could be grown. Other faces, endings or oxygen contents can give very different values."], "caution": "Some of these results are doubtful; see the notes after them.", "substrate": {"formula": "Ga2O3", "space_group": "C2/m", "lattice_lengths_A": [12.235, 3.04, 5.807], "face": "(100)", "cells_in_the_ending": 1, "outer_planes_before_relaxing": "GaO₂, Ga at 1.0 Å, O₂ at 2.1 Å", "on_the_relaxed_bare_face": "each element's outermost atom lies at a depth of 0.0 Å for O and 0.3 Å for Ga", "hse06_gap_eV": 4.17, "r2scan_rvv10_gap_without_spin_orbit_coupling_eV": 2.97, "spin_orbit_coupling_included": true, "bare_ionisation_energy_eV": 8.14, "bare_electron_affinity_eV": 3.97}, "film": {"formula": "SiC", "space_group": "F-43m", "lattice_lengths_A": [4.35, 4.35, 4.35], "face": "(110)", "cells_in_the_ending": 1, "outer_planes_before_relaxing": "SiC, SiC at 1.5 Å", "on_the_relaxed_bare_face": "each element's outermost atom lies at a depth of 0.0 Å for C and 0.2 Å for Si", "note": "The lattice lengths are the unstrained crystal's, and the bare levels the strained film's.", "hse06_gap_eV": 2.22, "r2scan_rvv10_gap_without_spin_orbit_coupling_eV": 1.68, "spin_orbit_coupling_included": false, "bare_ionisation_energy_eV": 6.67, "bare_electron_affinity_eV": 4.45}, "fit": "4 cells of SiC(110) on 3 of Ga₂O₃(100), with [1-10] along [010], in 53.0 Å² and 216 atoms; the film is strained by +0.1% and −1.2% in the plane and +0.1% along its normal", "values": {"valence_offset_eV": 3.04, "conduction_offset_eV": 1.1, "work_of_separation_J_per_m2": 2.19, "shortest_distance_across_A": 1.69, "interface_dipole_eV": 1.58, "alignment": "staggered (type II), with the lower conduction edge in Ga₂O₃ and the higher valence edge in SiC"}, "standard_errors": {}, "definitions": {"valence_offset_eV": "The film's valence edge less the substrate's.", "conduction_offset_eV": "The film's conduction edge less the substrate's.", "work_of_separation_J_per_m2": "The energy to part the interface into two relaxed slabs, with the film still strained.", "shortest_distance_across_A": "The shortest distance between an atom of the substrate and one of the film.", "interface_dipole_eV": "How far joining raises the film's levels against the substrate's, from where a common vacuum level puts them."}, "search": ["the learned potential PET-MAD, with D3's dispersion, relaxed 32 placings, and has a work of separation of 2.29 J/m² for this one", "Ga₂O₃ ends, before relaxing and in one cell of its face, in GaO₂, Ga at 1.0 Å, O₂ at 2.1 Å", "SiC ends, before relaxing and in one cell of its face, in SiC, SiC at 1.5 Å"], "other_endings": [], "bonding": "shortest distance across 1.69 Å (Si–O, the film's atom first); contacts within 1.17 times their covalent radii and 0.7 Å of both atoms' shortest: Si–O 7.6 per nm² at 1.69–1.88 Å, C–Ga 7.6 per nm² at 1.98–2.11 Å", "structure": {"cell_A": [[3.04, 0.0, 0.0], [0.0, 17.421, 0.0], [0.0, 0.0, 53.76]], "symbols": "O O Ga Ga O O Ga Ga O O O O Ga Ga O O Ga Ga O O O O Ga Ga O O Ga Ga O O O O Ga Ga O O Ga Ga O O O O Ga Ga O O Ga Ga O O O O Ga Ga O O Ga Ga O O O O Ga Ga O O Ga Ga O O O O Ga Ga O O Ga Ga O O O O Ga Ga O O Ga Ga O O O O Ga Ga O O Ga Ga O O O O Ga Ga O O Ga Ga O O O O Ga Ga O O Ga Ga O O Si C Si C Si C Si C Si C Si C Si C Si C Si C Si C Si C Si C Si C Si C Si C Si C Si C Si C Si C Si C Si C Si C Si C Si C Si C Si C Si C Si C Si C Si C Si C Si C Si C Si C Si C Si C Si C Si C Si C Si C Si C Si C Si C Si C Si C Si C Si C Si C", "substrate_atoms": 120, "positions_from_the_learned_potential_A": [[1.52, 1.22, 6.55], [1.52, 4.52, 6.57], [3.04, 5.78, 6.83], [1.52, 2.87, 7.43], [3.04, 2.85, 8.49], [3.04, 17.41, 8.72], [1.52, 5.77, 9.73], [3.04, 2.96, 10.44], [1.52, 4.15, 10.57], [1.52, 1.57, 10.64], [0.0, 2.75, 12.46], [3.04, 0.14, 12.55], [1.52, 1.35, 12.63], [0.0, 4.34, 13.44], [1.52, 4.3, 14.48], [1.52, 1.48, 14.56], [0.0, 1.44, 15.6], [1.52, 4.43, 16.41], [0.0, 5.64, 16.49], [0.0, 3.03, 16.57], [1.52, 4.21, 18.4], [1.52, 1.6, 18.49], [0.0, 2.81, 18.57], [1.52, 5.8, 19.38], [0.0, 5.76, 20.42], [0.0, 2.94, 20.5], [1.52, 2.9, 21.54], [3.04, 0.08, 22.35], [1.52, 1.29, 22.43], [1.52, 4.49, 22.52], [3.03, 5.72, 24.41], [3.03, 3.04, 24.44], [1.51, 4.28, 24.41], [3.04, 1.42, 25.3], [1.52, 1.46, 26.42], [1.51, 4.39, 26.29], [3.03, 4.08, 27.17], [1.51, 1.59, 28.4], [3.03, 2.68, 28.29], [3.02, 17.33, 28.64], [1.52, 7.03, 6.55], [1.52, 10.33, 6.57], [3.04, 11.58, 6.83], [1.52, 8.67, 7.43], [3.04, 8.66, 8.49], [3.04, 5.8, 8.72], [1.52, 11.58, 9.73], [3.04, 8.76, 10.44], [1.52, 9.96, 10.57], [1.52, 7.38, 10.64], [0.0, 8.56, 12.46], [3.04, 5.95, 12.55], [1.52, 7.16, 12.63], [0.0, 10.15, 13.44], [1.52, 10.11, 14.48], [1.52, 7.29, 14.56], [0.0, 7.25, 15.6], [1.52, 10.24, 16.41], [0.0, 11.45, 16.49], [0.0, 8.84, 16.57], [1.52, 10.01, 18.4], [1.52, 7.41, 18.49], [0.0, 8.62, 18.57], [1.52, 11.61, 19.38], [0.0, 11.56, 20.42], [0.0, 8.75, 20.5], [1.52, 8.71, 21.54], [3.04, 5.89, 22.35], [1.52, 7.1, 22.43], [1.52, 10.3, 22.52], [0.01, 11.4, 24.41], [0.04, 8.87, 24.75], [1.56, 10.06, 24.5], [3.02, 7.21, 25.61], [1.5, 7.1, 26.7], [2.48, 10.25, 27.38], [0.97, 10.51, 28.36], [1.47, 6.77, 28.66], [2.98, 7.93, 29.01], [2.99, 5.28, 28.54], [1.52, 12.83, 6.55], [1.52, 16.14, 6.57], [3.04, 17.39, 6.83], [1.52, 14.48, 7.43], [3.04, 14.47, 8.49], [3.04, 11.61, 8.72], [1.52, 17.38, 9.73], [3.04, 14.57, 10.44], [1.52, 15.77, 10.57], [1.52, 13.19, 10.64], [0.0, 14.36, 12.46], [3.04, 11.75, 12.55], [1.52, 12.97, 12.63], [0.0, 15.96, 13.44], [1.52, 15.91, 14.48], [1.52, 13.1, 14.56], [0.0, 13.06, 15.6], [1.52, 16.04, 16.41], [0.0, 17.26, 16.49], [0.0, 14.65, 16.57], [1.52, 15.82, 18.4], [1.52, 13.21, 18.49], [0.0, 14.42, 18.57], [1.52, 17.41, 19.38], [0.0, 17.37, 20.42], [0.0, 14.56, 20.5], [1.52, 14.51, 21.54], [3.04, 11.7, 22.35], [1.52, 12.91, 22.43], [1.52, 16.11, 22.52], [3.04, 17.28, 24.31], [3.03, 14.61, 24.55], [1.51, 15.83, 24.44], [3.02, 12.99, 25.48], [1.49, 12.76, 26.46], [1.51, 16.31, 26.28], [3.02, 16.19, 27.23], [1.53, 13.59, 28.27], [0.0, 14.5, 27.72], [0.14, 12.29, 28.99], [1.48, 11.28, 46.97], [3.0, 12.12, 47.21], [3.0, 13.23, 45.73], [1.48, 9.95, 45.69], [1.48, 11.06, 44.12], [3.0, 12.16, 44.15], [3.0, 13.23, 42.61], [1.48, 9.97, 42.61], [1.48, 11.06, 41.07], [3.0, 12.15, 41.07], [3.0, 13.24, 39.53], [1.48, 9.97, 39.53], [1.48, 11.06, 37.99], [3.0, 12.15, 37.99], [3.0, 13.24, 36.45], [1.48, 9.97, 36.45], [1.48, 11.07, 34.93], [3.0, 12.15, 34.94], [3.0, 13.21, 33.39], [1.47, 9.97, 33.44], [1.46, 10.98, 31.85], [3.0, 12.04, 31.92], [0.04, 13.14, 30.47], [1.4, 9.9, 30.31], [1.48, 6.93, 46.97], [3.0, 7.76, 47.21], [3.0, 8.88, 45.73], [1.48, 5.59, 45.69], [1.48, 6.71, 44.12], [3.0, 7.8, 44.15], [3.0, 8.88, 42.61], [1.48, 5.62, 42.61], [1.48, 6.7, 41.07], [3.0, 7.8, 41.07], [3.0, 8.88, 39.53], [1.48, 5.62, 39.53], [1.48, 6.7, 37.99], [3.0, 7.8, 37.99], [3.0, 8.88, 36.45], [1.48, 5.62, 36.45], [1.48, 6.7, 34.95], [3.0, 7.79, 34.95], [2.99, 8.91, 33.46], [1.47, 5.63, 33.43], [1.45, 6.8, 31.98], [2.96, 7.86, 31.96], [2.93, 8.88, 30.39], [1.47, 5.83, 30.48], [1.48, 2.57, 46.97], [3.0, 3.41, 47.21], [3.0, 4.52, 45.73], [1.48, 1.24, 45.69], [1.48, 2.35, 44.12], [3.0, 3.45, 44.15], [3.0, 4.52, 42.61], [1.48, 1.26, 42.61], [1.48, 2.35, 41.07], [3.0, 3.44, 41.07], [3.0, 4.53, 39.53], [1.48, 1.26, 39.53], [1.48, 2.35, 37.99], [3.0, 3.44, 37.99], [3.0, 4.53, 36.45], [1.48, 1.26, 36.45], [1.48, 2.34, 34.88], [3.0, 3.43, 34.89], [2.99, 4.54, 33.35], [1.49, 1.29, 33.31], [1.49, 2.42, 31.74], [3.0, 3.52, 31.7], [2.99, 4.9, 30.34], [1.5, 1.22, 30.36], [1.48, 15.64, 46.97], [3.0, 16.47, 47.21], [3.0, 0.17, 45.73], [1.48, 14.3, 45.69], [1.48, 15.42, 44.12], [3.0, 16.51, 44.15], [3.0, 0.17, 42.61], [1.48, 14.33, 42.61], [1.48, 15.41, 41.07], [3.0, 16.51, 41.07], [3.0, 0.17, 39.53], [1.48, 14.33, 39.53], [1.48, 15.41, 37.99], [3.0, 16.51, 37.99], [3.0, 0.17, 36.45], [1.48, 14.33, 36.45], [1.48, 15.41, 34.88], [3.0, 16.52, 34.88], [3.01, 0.17, 33.31], [1.49, 14.31, 33.35], [1.52, 15.33, 31.73], [3.03, 16.43, 31.76], [3.02, 0.22, 30.35], [1.56, 14.13, 30.34]], "relaxed_positions_A": [[1.52, 1.22, 6.55], [1.52, 4.52, 6.57], [3.04, 5.78, 6.83], [1.52, 2.87, 7.43], [3.04, 2.85, 8.49], [3.04, 17.41, 8.72], [1.52, 5.77, 9.73], [3.04, 2.96, 10.44], [1.52, 4.15, 10.57], [1.52, 1.57, 10.64], [0.0, 2.75, 12.46], [3.04, 0.14, 12.55], [1.52, 1.35, 12.63], [0.0, 4.34, 13.44], [1.52, 4.3, 14.48], [1.52, 1.48, 14.56], [0.0, 1.44, 15.6], [1.52, 4.43, 16.41], [0.0, 5.64, 16.49], [0.0, 3.03, 16.57], [1.52, 4.21, 18.4], [1.52, 1.6, 18.49], [0.0, 2.81, 18.57], [1.52, 5.8, 19.38], [0.0, 5.76, 20.42], [0.0, 2.94, 20.5], [1.52, 2.9, 21.54], [3.04, 0.08, 22.35], [1.52, 1.29, 22.43], [1.52, 4.49, 22.52], [3.03, 5.72, 24.37], [3.03, 3.03, 24.39], [1.51, 4.26, 24.42], [3.03, 1.43, 25.31], [1.51, 1.46, 26.4], [1.5, 4.36, 26.27], [3.02, 4.1, 27.17], [1.51, 1.6, 28.43], [3.03, 2.67, 28.26], [3.01, 17.31, 28.65], [1.52, 7.03, 6.55], [1.52, 10.33, 6.57], [3.04, 11.58, 6.83], [1.52, 8.67, 7.43], [3.04, 8.66, 8.49], [3.04, 5.8, 8.72], [1.52, 11.58, 9.73], [3.04, 8.76, 10.44], [1.52, 9.96, 10.57], [1.52, 7.38, 10.64], [0.0, 8.56, 12.46], [3.04, 5.95, 12.55], [1.52, 7.16, 12.63], [0.0, 10.15, 13.44], [1.52, 10.11, 14.48], [1.52, 7.29, 14.56], [0.0, 7.25, 15.6], [1.52, 10.24, 16.41], [0.0, 11.45, 16.49], [0.0, 8.84, 16.57], [1.52, 10.01, 18.4], [1.52, 7.41, 18.49], [0.0, 8.62, 18.57], [1.52, 11.61, 19.38], [0.0, 11.56, 20.42], [0.0, 8.75, 20.5], [1.52, 8.71, 21.54], [3.04, 5.89, 22.35], [1.52, 7.1, 22.43], [1.52, 10.3, 22.52], [0.02, 11.42, 24.39], [0.07, 8.87, 24.73], [1.58, 10.08, 24.57], [3.03, 7.21, 25.61], [1.5, 7.08, 26.67], [2.43, 10.24, 27.31], [0.92, 10.48, 28.33], [1.47, 6.76, 28.68], [2.98, 7.93, 28.97], [2.99, 5.29, 28.52], [1.52, 12.83, 6.55], [1.52, 16.14, 6.57], [3.04, 17.39, 6.83], [1.52, 14.48, 7.43], [3.04, 14.47, 8.49], [3.04, 11.61, 8.72], [1.52, 17.38, 9.73], [3.04, 14.57, 10.44], [1.52, 15.77, 10.57], [1.52, 13.19, 10.64], [0.0, 14.36, 12.46], [3.04, 11.75, 12.55], [1.52, 12.97, 12.63], [0.0, 15.96, 13.44], [1.52, 15.91, 14.48], [1.52, 13.1, 14.56], [0.0, 13.06, 15.6], [1.52, 16.04, 16.41], [0.0, 17.26, 16.49], [0.0, 14.65, 16.57], [1.52, 15.82, 18.4], [1.52, 13.21, 18.49], [0.0, 14.42, 18.57], [1.52, 17.41, 19.38], [0.0, 17.37, 20.42], [0.0, 14.56, 20.5], [1.52, 14.51, 21.54], [3.04, 11.7, 22.35], [1.52, 12.91, 22.43], [1.52, 16.11, 22.52], [3.03, 17.29, 24.29], [3.02, 14.62, 24.51], [1.5, 15.84, 24.45], [3.01, 13.02, 25.49], [1.49, 12.71, 26.43], [1.5, 16.32, 26.27], [3.02, 16.18, 27.24], [1.52, 13.59, 28.26], [-0.01, 14.45, 27.6], [0.11, 12.29, 28.95], [1.47, 11.28, 46.97], [2.99, 12.12, 47.21], [2.99, 13.23, 45.74], [1.47, 9.95, 45.7], [1.47, 11.06, 44.13], [2.99, 12.15, 44.16], [2.99, 13.23, 42.61], [1.47, 9.97, 42.61], [1.47, 11.05, 41.07], [2.99, 12.15, 41.08], [2.99, 13.23, 39.53], [1.47, 9.97, 39.53], [1.47, 11.05, 37.99], [2.99, 12.15, 37.99], [2.99, 13.23, 36.45], [1.47, 9.97, 36.45], [1.47, 11.07, 34.93], [2.99, 12.15, 34.93], [2.99, 13.2, 33.38], [1.46, 9.97, 33.42], [1.45, 10.98, 31.83], [2.98, 12.04, 31.9], [0.02, 13.13, 30.45], [1.38, 9.89, 30.28], [1.47, 6.92, 46.97], [2.99, 7.76, 47.21], [2.99, 8.88, 45.74], [1.47, 5.59, 45.7], [1.47, 6.7, 44.13], [2.99, 7.8, 44.16], [2.99, 8.87, 42.61], [1.47, 5.61, 42.61], [1.47, 6.7, 41.07], [2.99, 7.79, 41.08], [2.99, 8.88, 39.53], [1.47, 5.62, 39.53], [1.47, 6.7, 37.99], [2.99, 7.79, 37.99], [2.99, 8.88, 36.45], [1.47, 5.62, 36.45], [1.47, 6.7, 34.95], [2.99, 7.79, 34.95], [2.98, 8.91, 33.45], [1.46, 5.63, 33.43], [1.44, 6.8, 31.98], [2.95, 7.85, 31.94], [2.92, 8.87, 30.38], [1.47, 5.81, 30.48], [1.47, 2.57, 46.97], [2.99, 3.41, 47.21], [2.99, 4.52, 45.74], [1.47, 1.24, 45.7], [1.47, 2.35, 44.13], [2.99, 3.44, 44.16], [2.99, 4.52, 42.61], [1.47, 1.26, 42.61], [1.47, 2.34, 41.07], [2.99, 3.44, 41.08], [2.99, 4.52, 39.53], [1.47, 1.26, 39.53], [1.47, 2.34, 37.99], [2.99, 3.44, 37.99], [2.99, 4.52, 36.45], [1.47, 1.26, 36.45], [1.47, 2.33, 34.89], [2.99, 3.43, 34.89], [2.98, 4.54, 33.36], [1.48, 1.28, 33.31], [1.48, 2.41, 31.75], [2.99, 3.51, 31.71], [2.99, 4.88, 30.35], [1.49, 1.21, 30.36], [1.47, 15.63, 46.97], [2.99, 16.47, 47.21], [2.99, 0.16, 45.74], [1.47, 14.3, 45.7], [1.47, 15.41, 44.13], [2.99, 16.51, 44.16], [2.99, 0.16, 42.61], [1.47, 14.32, 42.61], [1.47, 15.41, 41.07], [2.99, 16.5, 41.08], [2.99, 0.17, 39.53], [1.47, 14.33, 39.53], [1.47, 15.41, 37.99], [2.99, 16.5, 37.99], [2.99, 0.17, 36.45], [1.47, 14.33, 36.45], [1.47, 15.4, 34.88], [2.99, 16.51, 34.88], [3.0, 0.16, 33.31], [1.48, 14.3, 33.34], [1.51, 15.33, 31.73], [3.02, 16.42, 31.76], [3.01, 0.21, 30.36], [1.54, 14.14, 30.3]], "largest_force_eV_per_A": 0.076}, "notes_on_the_results": {"warnings": ["The joined cell has rearranged, moving an atom of Ga in Ga₂O₃ by 1.3 Å, and another search could end elsewhere."]}, "run_times": ["structure search with the learned potential PET-MAD and D3 (216 atoms): 672 s on 16 vCPUs (AMD EPYC).", "r²SCAN+rVV10 potentials and edges of a bulk crystal in our DFT code, 2 runs (2 to 10 atoms): 6 s each on 16 vCPUs (AMD EPYC, Intel Xeon).", "HSE06 band edges of a bulk crystal in our DFT code, 2 runs (2 to 10 atoms): 8 to 10 s each on 16 vCPUs (AMD EPYC, Intel Xeon).", "r²SCAN+rVV10 relaxation of a slab in our DFT code, 3 runs (96 to 216 atoms): 85 to 768 s each on 16 vCPUs (AMD EPYC).", "r²SCAN+rVV10 single point of a slab in our DFT code, 3 runs (96 to 216 atoms): 40 to 380 s each on 16 vCPUs (AMD EPYC)."]}